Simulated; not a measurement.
{"formula": "Y3MnGa3", "space_group": "C2/m", "property": "orbital make-up of the electronic states", "method": {"name": "r²SCAN, with Löwdin's projections of the states", "program": "our DFT code", "known_error": "In our tests on 61 crystals, our DFT code and VASP agreed within 0.05 eV on a centre and 1 point on a share nine times in ten, but another choice of orbitals often changes a share by 10 to 60% of itself, and typically moves a centre by 0.1 eV, or by 0.3 for an early metal's d and 0.7 for a metal's p."}, "notes": ["Our DFT code projects the states on free atoms' orbitals, made orthogonal by Löwdin's method, and our own script averages over energy, so counts and shares are approximate.", "A shell's centre is the mean energy of the middle 80% of its filled states, over all its element's atoms, and its marks are the means around their 10% and 90% points. Its count includes its share of the bonds, so a formally empty shell has one too.", "Energies are from the Fermi level, and states are counted down to −12 eV, or −17 for Y 4d, Ga 4s and Ga 4p. A shell may have gaps between its marks, so its centre is a mean and needn't be a level. Weight in a distant band can pull a mark far out, and the centre too.", "Densities of states are of both spins, and are converged to about 5%, except beside narrow peaks and in dips. Those at the Fermi level are averaged over about 0.1 eV, so beside a steep edge they take in its tail.", "The rest of the states lies in shells that aren't named, such as most elements' outer s, or in no orbital, as between the atoms. Most metals' empty p shells aren't projected on, so their neighbours' counts and shares take in part of that weight.", "The d shell of Y is wide enough to take in part of the neighbours' states, so its weight in the filled states and at the Fermi level can be too high.", "The remaining notes are on the crystal's structure and ground state.", "r²SCAN can give a metal moments that are too large, or that the real one lacks, and can choose the wrong order."], "structure": {"cell": {"a": 11.015, "b": 4.318, "c": 14.09, "beta": 110.03}, "sites": [["Y", "4i", 0.0224, 0, 0.3779], ["Y", "4i", 0.1041, 0, 0.9209], ["Y", "4i", 0.2399, 0, 0.2278], ["Mn", "4i", 0.2577, 0, 0.595], ["Ga", "4i", 0.3691, 0, 0.4562], ["Ga", "4i", 0.3925, 0, 0.9252], ["Ga", "4i", 0.4644, 0, 0.7678]], "relaxed_in": "r²SCAN", "starting_structure": "a guess, made by putting other elements into a known structure and scaling its cell"}, "values": {"filled_shells": {"Y 4d": {"electrons_per_atom": 2.0, "centre_eV": -1.6, "lower_mark_eV": -5.6, "upper_mark_eV": -0.2}, "Mn 3d": {"electrons_per_atom": 5.5, "centre_eV": -3.03, "lower_mark_eV": -3.9, "upper_mark_eV": -1.1}, "Ga 4s": {"electrons_per_atom": 1.2, "centre_eV": -6.26, "lower_mark_eV": -8.0, "upper_mark_eV": -2.9}, "Ga 4p": {"electrons_per_atom": 2.6, "centre_eV": -1.81, "lower_mark_eV": -5.0, "upper_mark_eV": -0.4}}, "states_at_the_fermi_level_per_eV_per_atom": 0.47, "mean_states_per_eV_per_atom_in_ranges_from_the_fermi_level": {"−1.5 to 0 eV": 0.84, "−0.3 to 0 eV": 0.74, "0 to 0.3 eV": 0.38, "0 to 1.5 eV": 0.62}, "shares_at_the_fermi_level_percent": {"Y 4d": 55, "Ga 4p": 28, "Mn 3d": 10, "Ga 4s": 1, "the rest": 6}, "states_at_the_fermi_level_per_eV_per_atom_of_its_element": {"Y 4d": 0.61, "Mn 3d": 0.34, "Ga 4s": 0.013, "Ga 4p": 0.31}}, "ground_state": {"method": "r²SCAN", "program": "our DFT code", "energy_above_hull_meV_per_atom": 9, "magnetic_order": "ferromagnetic"}, "notes_on_the_results": {"notes": ["Within 1.5 eV of the Fermi level the density of states, per eV and atom and averaged over about 0.1 eV, is highest (1.15) at −0.70 eV. It stays above half of that from −1.48 to −0.03 eV. Within 1.5 eV of the Fermi level it is lowest (0.37) at +0.15 eV."]}, "run_times": {"this_property": ["Our DFT code, r²SCAN single point with density of states (14 atoms, 9×9×9 k-mesh, 17×17×17 k-mesh for the density of states, spin-polarised): 9.0 min on 16 vCPUs (AMD EPYC)."]}}